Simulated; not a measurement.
{"series": "Adsorption of TiCl4 on bixbyite In₂O₃(111)", "what_changes": "how the surface is ended", "about": "These values are gathered from the members' own records, and the series may have further members that aren't given here. A pair of members is compared in the methods that have both. The methods disagree on it if two put it in opposite orders, each by more than any stated margin, and it's otherwise too close to tell if one is within that margin. Signs are counted likewise. A percentage is null where the mean size is within the margin. Agreement between methods doesn't show that they're right.", "quantities": [{"quantity": "adsorption energy, in eV", "methods_and_checks": ["Plane-wave PAW DFT, with one adsorbate in a periodic slab's cell. A learned potential proposed the poses, r²SCAN+rVV10 relaxed the best, and the other functionals took its lowest structure, which they relaxed again on metals and left as it was elsewhere, so another form may be lower in them. Each value is for the lowest structure found in which the adsorbate stays whole, counted from the clean slab and the free adsorbate, and is negative for binding. A member that reacted in every start, or in effect in its lowest structure, is missing. Reactions weren't searched for and no barrier was calculated, so a member with no remark on a lower product may be only metastable too. Members can also differ in their cell, as each one's coverage shows, and unlike surfaces in their slab's thickness and in how fully they're ended."], "members": [{"member": "bare bixbyite In₂O₃(111)", "note": "0.6 per nm²; Ti bonded to the surface's O at 1.75 Å, with 1 Ti–Cl bond much stretched, with 1 In–O bond of the slab opened; the search also met a lower product of a reaction, at -3.20 eV in r²SCAN+rVV10; its class is unchecked against measurements; its own record has a doubt", "r²SCAN+rVV10": -2.5, "rev-vdW-DF2": -1.95, "RPBE-D3": -1.86, "HSE06-D3": -2.76, "ωB97M-V": -2.69}, {"member": "fluorinated bixbyite In₂O₃(111), with 3.4 bridging F per nm²", "note": "0.6 per nm²; Ti bonded to the surface's O at 1.93 Å, with 2 In–O and 3 In–F bonds of the slab opened; its class is unchecked against measurements", "r²SCAN+rVV10": -2.18, "rev-vdW-DF2": -1.55, "RPBE-D3": -1.3, "HSE06-D3": -2.39, "ωB97M-V": -2.21}, {"member": "fluorinated bixbyite In₂O₃(111), with 10.1 F per nm²", "note": "0.6 per nm²; Ti bonded to the surface's F at 1.84 Å, with 1 In–F bond of the slab opened; the search also met a lower product of a reaction, at -1.98 eV in r²SCAN+rVV10; its class is unchecked against measurements; its own record has a doubt", "r²SCAN+rVV10": -1.95, "rev-vdW-DF2": -1.44, "RPBE-D3": -1.12, "HSE06-D3": -1.95, "ωB97M-V": -1.97}, {"member": "hydroxylated bixbyite In₂O₃(111), with 3.4 bridging OH per nm²", "note": "0.6 per nm²; Ti bonded to the surface's O at 1.67 Å, hydrogen-bonded, with 1 In–O and 1 O–H bonds of the slab opened; its class is unchecked against measurements", "r²SCAN+rVV10": -2.78, "rev-vdW-DF2": -2.09, "RPBE-D3": -1.98, "HSE06-D3": -3.07, "ωB97M-V": -2.99}], "agreement": {"margin": 0.05, "all methods": {"on_each_member's_sign": {"agree": 4, "disagree": 0}, "on_each_pair's_order": {"agree": 6, "disagree": 0}}, "rev-vdW-DF2 against r²SCAN+rVV10": {"on_each_member's_sign": {"agree": 4, "disagree": 0}, "on_each_pair's_order": {"agree": 6, "disagree": 0}, "mean_difference": 0.595, "mean_absolute_difference_as_percent_of_the_mean_size": 25.3, "mean_absolute_difference_in_changes_between_members_as_percent_of_their_mean_size": 22.1}, "RPBE-D3 against r²SCAN+rVV10": {"on_each_member's_sign": {"agree": 4, "disagree": 0}, "on_each_pair's_order": {"agree": 6, "disagree": 0}, "mean_difference": 0.787, "mean_absolute_difference_as_percent_of_the_mean_size": 33.5, "mean_absolute_difference_in_changes_between_members_as_percent_of_their_mean_size": 26.7}, "HSE06-D3 against r²SCAN+rVV10": {"on_each_member's_sign": {"agree": 4, "disagree": 0}, "on_each_pair's_order": {"agree": 6, "disagree": 0}, "mean_difference": -0.19, "mean_absolute_difference_as_percent_of_the_mean_size": 8.1, "mean_absolute_difference_in_changes_between_members_as_percent_of_their_mean_size": 32.7}, "ωB97M-V against r²SCAN+rVV10": {"on_each_member's_sign": {"agree": 4, "disagree": 0}, "on_each_pair's_order": {"agree": 6, "disagree": 0}, "mean_difference": -0.113, "mean_absolute_difference_as_percent_of_the_mean_size": 4.8, "mean_absolute_difference_in_changes_between_members_as_percent_of_their_mean_size": 26.0}}}]}